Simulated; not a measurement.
{"series": "Selective deposition: AlHMe₂ [hydridodimethylaluminium] on a layer of each inhibitor on bare Cu(111)", "what_changes": "the inhibitor", "about": "These values are gathered from the members' own records, and the series may have further members that aren't given here. A pair of members is compared in the methods that have both. The methods disagree on it if two put it in opposite orders, each by more than any stated margin, and it's otherwise too close to tell if one is within that margin. Signs are counted likewise. A percentage is null where the mean size is within the margin. Agreement between methods doesn't show that they're right.", "quantities": [{"quantity": "the whole precursor's adsorption energy on the full layer, in eV", "methods_and_checks": ["Plane-wave PAW DFT on slabs in the DFT code. Learned potentials proposed the structures, r²SCAN+rVV10 converged them, and any other method is a single point on those. Energies have no zero-point terms. Each member has the fastest of its searched reactions, by transition-state theory at 250 °C and 10 Pa, so the sort can change along the series. A product can fall back until its by-product leaves, or until a further step uses it up, which is assumed to take a second. An H atom that splits off an arriving molecule on a metal is assumed not to return. The layer is one packing in a small periodic cell, on an ideal slab, and a missing molecule repeats in every cell. A real layer has a range of gaps, and boundaries and dirt, and can spread aside to make room. A co-reactant can also change it, as by hydrolysing a silane's remaining ligands. So these numbers don't say whether a real film grows. No barrier in a layer has been checked against a measurement. Forty cases on layers were searched again, from another seed and with twice the effort. In r²SCAN+rVV10, 76 bound states moved by 0.06 eV on average (5% of the binding), and three were lower by 0.2 to 0.9 eV. 126 reactions' tops moved by 0.15 eV (13% of their mean distance from the gas's level): 12 were lower by 0.2 to 1.3 eV, and 14 higher by 0.2 to 1.0. So the fastest rate at 250 °C moved over a hundredfold on 17 of 75 faces. Both searches share their potentials and their rules for sites, and can miss the same path. These are calculated steps on ideal slabs, and no forecast of whether or where a film grows, even where the methods agree. A rule that we built on such steps called 22 of 50 published cases of selective deposition rightly (44%), where always saying “no selectivity” gets 25."], "members": [{"member": "BuSH [butanethiol]", "r²SCAN+rVV10": -0.32, "rev-vdW-DF2": -0.3, "optB88-vdW": -0.43}]}, {"quantity": "the energy of the fastest reaction's top on the full layer, from the reactants, in eV"}, {"quantity": "the whole precursor's adsorption energy on the layer with one molecule missing, in eV", "methods_and_checks": ["Plane-wave PAW DFT on slabs in the DFT code. Learned potentials proposed the structures, r²SCAN+rVV10 converged them, and any other method is a single point on those. Energies have no zero-point terms. Each member has the fastest of its searched reactions, by transition-state theory at 250 °C and 10 Pa, so the sort can change along the series. A product can fall back until its by-product leaves, or until a further step uses it up, which is assumed to take a second. An H atom that splits off an arriving molecule on a metal is assumed not to return. The layer is one packing in a small periodic cell, on an ideal slab, and a missing molecule repeats in every cell. A real layer has a range of gaps, and boundaries and dirt, and can spread aside to make room. A co-reactant can also change it, as by hydrolysing a silane's remaining ligands. So these numbers don't say whether a real film grows. No barrier in a layer has been checked against a measurement. Forty cases on layers were searched again, from another seed and with twice the effort. In r²SCAN+rVV10, 76 bound states moved by 0.06 eV on average (5% of the binding), and three were lower by 0.2 to 0.9 eV. 126 reactions' tops moved by 0.15 eV (13% of their mean distance from the gas's level): 12 were lower by 0.2 to 1.3 eV, and 14 higher by 0.2 to 1.0. So the fastest rate at 250 °C moved over a hundredfold on 17 of 75 faces. Both searches share their potentials and their rules for sites, and can miss the same path. These are calculated steps on ideal slabs, and no forecast of whether or where a film grows, even where the methods agree. A rule that we built on such steps called 22 of 50 published cases of selective deposition rightly (44%), where always saying “no selectivity” gets 25."], "members": [{"member": "BuSH [butanethiol]", "r²SCAN+rVV10": -1.62, "rev-vdW-DF2": -1.29, "optB88-vdW": -1.4}]}]}